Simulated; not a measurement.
{"reaction": "Mo(CH2CHCHCH2)2 + N2O → MoO(CH2CHCHCH2)2 + N2", "what": "Oxidation in the gas: N2O gives its O to the metal.", "abbreviations": {"CH2CHCHCH2": "butadiene"}, "about": "One reaction of two uncharged molecules in the gas. The first is a precursor for atomic layer or chemical vapour deposition, a fragment of one or the product of its earlier exchanges, and the other a co-reactant, etchant, by-product or radical that it may meet. Such reactions run where doses overlap, and are only analogues of those on a surface. The reaction was listed by rule, so the same pair may react faster in another way, and its molecules may never have been made. Each is taken as a monomer, though some, such as BH3 and many of Al's, dimerise. Formulas show which atoms are joined, and no multiple bonds.", "method": {"program": "PySCF 2.15.1, in Gaussian basis sets with density fitting. Elements beyond Kr have scalar-relativistic core potentials, and lighter ones no relativity.", "search": "The learned potential OrbMol-v2 searched each molecule's shapes, conformers and spins. It sought the path from random guesses with the bonds half made, and by drawing the free molecules together, and followed each saddle down on both sides. Isomers of one complex are taken to interconvert freely.", "structures": "The lowest few forms of each molecule and the lowest path's saddles were relaxed in ωB97X-D3(BJ), in def2-TZVP with def2-SVP on C and H. So were that path's intermediates, and the reactants' complex and the deepest one where the potential binds them by over 34 kJ/mol, in one whole spin. That functional also gave the harmonic vibrations (by finite differences), the dipoles, the Mayer bond orders and the Hirshfeld charges, whose free atoms are spherical, spin-restricted Hartree–Fock ones.", "energies": "Single points on those structures in def2-TZVPD, with no counterpoise correction. ωB97M-V is the main method, and each molecule has the spin that is lowest in it. Open shells are unrestricted, and so is a singlet saddle, pair's complex or molecule with a partly filled d shell, where ωB97X-D3(BJ) finds that lower. Those states were tested for stability only in that functional, from which the others start. The d⁰ molecules of Cr, Ru and Os were tested too, unless a doubt says otherwise, but are taken as open shells only where all four functionals prefer that by 8 kJ/mol or more, since exact exchange favours it. Other singlet molecules are restricted and untested. r²SCAN has no exact exchange, and usually puts barriers too low. Spin–orbit coupling is left out, but for the levels of free O, OH and halogen atoms, which are from separate first-order PBE0 runs in our DFT code.", "thermal_terms": "Ideal gases at 1 bar, of rigid rotors with unscaled harmonic vibrations, each in one conformer. The entropy of modes under about 100 cm⁻¹ is damped by Grimme's formula. All the methods share these terms.", "rates": "Transition-state theory from the free reactants over each saddle, with Eckart's tunnelling. That is in series with their meeting, as hard spheres 5 Å across, and with the products' parting, by detailed balance with such a meeting (or for a single product, with its falling apart at kT/h). They're forward rates, in the limit of high pressure, with any complex in a steady state. An error of 10 kJ/mol changes one eightfold at 300 °C. The shared entropies' error can be tenfold too, and isn't in the spread."}, "known_errors": ["Against measurements on small molecules, ωB97M-V missed three of our five marks. Its reaction enthalpies are off by 7 kJ/mol on average (8%) in 27 cases with no transition metal, which passed, and by 20 (24%) in 14 with one, which missed. Its 16 rates of abstraction are off threefold on average, which passed. Its 12 other rates are off twentyfold, and their changes between like cases by 106%, which missed. The worst are its only two of transition metals: Ti(NMe2)4 with NH3 is ten million times too slow, for no known reason, and Fe(CO)4 with H2, which changes spin, 20,000 times too fast. Its 20 activation energies are off by 7 kJ/mol (42%), which missed. In that order CCSD(T), which lacks that Ti case, is off by 6%, 16%, elevenfold, eightfold and 21%. Four more cases have no calculated rate. Nearly all the rates are of silanes and germanes, and none is of Mo, W, Ru, Rh or Ir, nor of an exchange between centres, a silylation, an addition to an oxo or a transfer of O.", "In 47 random cases with a rate, most of them small, a separate search from other random starts gave one over ten times higher in 1 (2%), by 300,000 times, and over ten times lower in 2.", "DFT refines only the potential's lowest saddle for a stage, unless that fails. "], "molecules": {"Mo(CH2CHCHCH2)2": {"spin": "triplet", "other_spins_over_it_kJ_mol": {"singlet": {"ωB97M-V": 16.9, "PW6B95-D3(BJ)": 13.1, "PBE0-D3(BJ)": 21.9, "r²SCAN-D4": 23.2}}, "charges_e": ["Mo +0.45"], "dipole_D": 1.31, "symmetry_number": 2}, "N2O": {"spin": "singlet", "reacting_bonds": ["N–O 1.18 Å, order 1.74"], "charges_e": ["N +0.22"], "dipole_D": 0.16, "symmetry_number": 1}, "MoO(CH2CHCHCH2)2": {"spin": "singlet", "reacting_bonds": ["Mo–O 1.65 Å, order 2.05"], "charges_e": ["Mo +0.65"], "dipole_D": 2.33, "symmetry_number": 1}, "N2": {"spin": "singlet", "dipole_D": 0.0, "symmetry_number": 2}}, "reaction_enthalpy_at_298_K_kJ_mol": {"ωB97M-V": -419.4, "PW6B95-D3(BJ)": -390.7, "PBE0-D3(BJ)": -371.4, "r²SCAN-D4": -389.0, "range": "48.0 kJ/mol, 12% of their mean size", "signs": "agree"}, "of_which_zero_point_kJ_mol": -3.7, "reaction_entropy_at_298_K_J_mol_K": -0.4, "ωB97M-V_reaction_free_energy_at_1_bar_kJ_mol": {"100 °C": -419.1, "200 °C": -419.1, "300 °C": -419.0, "400 °C": -419.0}, "paths": [{"whole_spin": "singlet", "tries": 672, "path": "The lowest found. A lower one may exist.", "stages": [{"saddle_between": "the reactants' complex and the products' complex, by descents on the potential, whose saddle is like this one", "imaginary_mode_cm-1": "201i", "enthalpy_over_the_free_reactants_at_298_K_kJ_mol": {"ωB97M-V": -6.8, "PW6B95-D3(BJ)": -21.4, "PBE0-D3(BJ)": -21.1, "r²SCAN-D4": -52.1, "range": "45.3 kJ/mol, 179% of their mean size", "signs": "agree"}, "of_which_zero_point_kJ_mol": 9.1, "entropy_at_298_K_J_mol_K": -183.7, "parting": ["N–O 1.29 Å, order 1.07"], "forming": ["Mo–O 2.40 Å, order 0.51"], "other_bonds_between_the_two": ["Mo–N 2.70 Å, order 0.53", "Mo–N 1.93 Å, order 0.77"], "charge_on_the_first_reactants_atoms_e": 0.46, "structure_Å": "Mo 0.00 0.00 0.00; C -0.13 1.64 1.47; H 0.47 1.60 2.38; H -1.20 1.83 1.64; C 0.50 2.21 0.32; H 1.55 2.52 0.34; C -0.14 2.09 -0.92; H 0.43 2.31 -1.83; C -1.40 1.41 -0.99; H -1.79 1.19 -1.98; H -2.17 1.65 -0.25; C -0.37 -1.09 1.87; H -1.43 -1.00 2.11; H 0.29 -0.91 2.73; C 0.06 -2.08 0.93; H 1.03 -2.58 1.04; C -0.63 -2.19 -0.28; H -0.18 -2.77 -1.09; C -1.72 -1.31 -0.53; H -2.13 -1.30 -1.54; H -2.47 -1.15 0.25; N 1.74 -0.51 -2.00; N 1.71 -0.31 -0.85; O 2.38 -0.19 0.24"}]}, {"whole_spin": "triplet", "tries": 672, "path": "The lowest found. A lower one may exist.", "stages": [{"saddle_between": "the reactants' complex and the products' complex, by descents on the potential, whose saddle is like this one", "imaginary_mode_cm-1": "654i", "enthalpy_over_the_free_reactants_at_298_K_kJ_mol": {"ωB97M-V": -48.8, "PW6B95-D3(BJ)": -39.9, "PBE0-D3(BJ)": -29.2, "r²SCAN-D4": -49.3, "range": "20.1 kJ/mol, 48% of their mean size", "signs": "agree"}, "of_which_zero_point_kJ_mol": -0.4, "entropy_at_298_K_J_mol_K": -157.1, "parting": ["N–O 1.54 Å, order 0.60"], "forming": ["Mo–O 2.08 Å, order 0.70"], "other_bonds_between_the_two": ["Mo–N 2.18 Å, order 0.32"], "charge_on_the_first_reactants_atoms_e": 0.28, "spin_on_them": 1.02, "structure_Å": "Mo 0.00 0.00 0.00; C 1.18 1.41 1.25; H 1.73 1.07 2.13; H 0.50 2.24 1.45; C 1.84 1.33 -0.01; H 2.85 0.92 -0.10; C 1.10 1.58 -1.19; H 1.54 1.30 -2.16; C -0.26 1.97 -1.09; H -0.87 1.97 -1.99; H -0.55 2.71 -0.33; C -0.20 -1.78 1.40; H -0.92 -2.36 0.82; H -0.43 -1.68 2.47; C 1.15 -1.69 1.01; H 1.91 -1.47 1.77; C 1.57 -1.59 -0.34; H 2.62 -1.35 -0.52; C 0.63 -1.54 -1.42; H 1.03 -1.32 -2.41; H -0.23 -2.21 -1.41; N -3.00 0.81 1.13; N -2.03 0.47 0.64; O -1.94 -0.47 -0.56"}], "lowest_complexes_found": [{"what": "the products' complex", "enthalpy_over_the_free_reactants_at_298_K_kJ_mol": {"ωB97M-V": -290.1, "PW6B95-D3(BJ)": -274.7, "PBE0-D3(BJ)": -253.1, "r²SCAN-D4": -279.3, "range": "37.0 kJ/mol, 13% of their mean size", "signs": "agree"}, "entropy_at_298_K_J_mol_K": -97.0, "parting": ["N–O 3.32 Å, order 0.00"], "forming": ["Mo–O 1.70 Å, order 1.97"], "charge_on_the_first_reactants_atoms_e": 0.38, "spin_on_them": 1.75}, {"what": "the reactants' complex", "enthalpy_over_the_free_reactants_at_298_K_kJ_mol": {"ωB97M-V": -37.1, "PW6B95-D3(BJ)": -27.3, "PBE0-D3(BJ)": -20.4, "r²SCAN-D4": -32.2, "range": "16.7 kJ/mol, 57% of their mean size", "signs": "agree"}, "entropy_at_298_K_J_mol_K": -159.6, "parting": ["N–O 1.33 Å, order 1.10"], "forming": ["Mo–O 2.16 Å, order 0.49"], "other_bonds_between_the_two": ["Mo–N 2.29 Å, order 0.42"], "charge_on_the_first_reactants_atoms_e": 0.33, "spin_on_them": 1.06}]}], "rates": {"whole_spin": "triplet", "°C": [100, 200, 300, 400], "log10_rate_constant_cm3_per_molecule_and_s": {"ωB97M-V": [-9.4, -9.5, -9.9, -10.3], "PW6B95-D3(BJ)": [-9.6, -10.1, -10.6, -11.0], "PBE0-D3(BJ)": [-10.6, -11.2, -11.6, -11.8], "r²SCAN-D4": [-9.4, -9.5, -9.9, -10.3], "range": [1.2, 1.7, 1.7, 1.5]}, "ωB97M-V_log10_chance_per_collision": [0.0, -0.2, -0.6, -1.0], "ωB97M-V_limited_at_300_°C_by": "a saddle", "ωB97M-V_tunnelling_factor_at_the_highest_saddle": [1.0, 1.0, 1.0, 1.0]}, "doubts": ["N2O's saddles are easily missed. In 49 such reactions of carbonyls, half as many tries again raised three rates (6%) by two to six powers of ten, so a far faster path may exist.", "Some of these results are doubtful; see the notes after them."], "notes_on_the_results": {"doubts": ["The rate is the triplet path's, which the products in their lowest spins can reach only by a change of spin. That crossing wasn't calculated, and can make it far slower, unless they can first form in that spin at little cost.", "Its highest saddle lies below the free reactants in electronic energy, where transition-state theory overstates the rate. No barrier was sought on the way into the complex before it."]}, "run_times": ["search over shapes, conformers and spins, with the learned potential OrbMol-v2, 4 runs (2 to 22 atoms): 12 to 168 s each on 4 vCPUs (AMD EPYC, Intel Xeon).", "ωB97X-D3(BJ) relaxations and vibrations, and single points in four functionals, in PySCF (21 atoms): 2,442 s on 16 vCPUs (AMD EPYC).", "ωB97X-D3(BJ) relaxations and vibrations, and single points in four functionals, in PySCF, 2 runs (2 to 3 atoms): 9 to 39 s each on 4 vCPUs (AMD EPYC).", "ωB97X-D3(BJ) relaxations and vibrations, and single points in four functionals, in PySCF (22 atoms): 2,950 s on 8 vCPUs (AMD EPYC).", "search for a reaction's path, with the learned potential OrbMol-v2, 6 runs (24 atoms): 1,277 to 2,962 s each on 16 vCPUs (AMD EPYC, Intel Xeon).", "ωB97X-D3(BJ) saddle search and vibrations, and single points in four functionals, in PySCF, 2 runs (24 atoms): 2,434 to 2,699 s each on 16 vCPUs (AMD EPYC, Intel Xeon).", "ωB97X-D3(BJ) relaxation of a complex, its vibrations, and single points in four functionals, in PySCF, 2 runs (24 atoms): 4,598 to 6,201 s each on 16 vCPUs (AMD EPYC, Intel Xeon)."]}